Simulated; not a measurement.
{"series": "Crystals of N and Zr", "what_changes": "the composition, and with it the structure", "about": "These values are gathered from the members' own records, and the series may have further members that aren't given here. A pair of members is compared in the methods that have both. The methods disagree on it if two put it in opposite orders, each by more than any stated margin, and it's otherwise too close to tell if one is within that margin. Signs are counted likewise. A percentage is null where the mean size is within the margin. Agreement between methods doesn't show that they're right.", "quantities": [{"quantity": "the static energy of formation from the elements, in eV an atom", "methods_and_checks": ["Plane-wave PAW DFT, with no Hubbard U or spin–orbit coupling. rev-vdW-DF2 made the structures, and the other functionals are single points on those. Each energy had a search for lower electronic states, and is extrapolated to no smearing. optB88-vdW is close kin to rev-vdW-DF2, so their agreement shows little, and RPBE has no dispersion, which leaves layered and molecular crystals strained or unbound. N is counted from the free molecule. This sort of solid hasn't been checked against measurements here."], "members": [{"member": "Zr3N4 in Pnma (62)", "rev-vdW-DF2": -1.717, "r²SCAN+rVV10": -1.881, "optB88-vdW": -1.774, "RPBE": -1.358}, {"member": "ZrN in Fm-3m (225)", "rev-vdW-DF2": -1.921, "r²SCAN+rVV10": -2.026, "optB88-vdW": -1.943, "RPBE": -1.542}], "agreement": {"margin": 0.01, "all methods": {"on_each_member's_sign": {"agree": 2, "disagree": 0}, "on_each_pair's_order": {"agree": 1, "disagree": 0}}, "r²SCAN+rVV10 against rev-vdW-DF2": {"on_each_member's_sign": {"agree": 2, "disagree": 0}, "on_each_pair's_order": {"agree": 1, "disagree": 0}, "mean_difference": -0.134, "mean_absolute_difference_as_percent_of_the_mean_size": 7.4, "mean_absolute_difference_in_changes_between_members_as_percent_of_their_mean_size": 28.9}, "optB88-vdW against rev-vdW-DF2": {"on_each_member's_sign": {"agree": 2, "disagree": 0}, "on_each_pair's_order": {"agree": 1, "disagree": 0}, "mean_difference": -0.0395, "mean_absolute_difference_as_percent_of_the_mean_size": 2.2, "mean_absolute_difference_in_changes_between_members_as_percent_of_their_mean_size": 17.2}, "RPBE against rev-vdW-DF2": {"on_each_member's_sign": {"agree": 2, "disagree": 0}, "on_each_pair's_order": {"agree": 1, "disagree": 0}, "mean_difference": 0.369, "mean_absolute_difference_as_percent_of_the_mean_size": 20.3, "mean_absolute_difference_in_changes_between_members_as_percent_of_their_mean_size": 9.8}}}]}